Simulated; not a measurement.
{"formula": "Sc5ZnGa3", "space_group": "P6_3/mcm", "property": "magnetic ground state among collinear orders", "method": {"name": "r²SCAN", "program": "dft", "known_error": "On metals with no moment on V to Ni or in an f shell in our tests, it told rightly whether a magnet has a net moment or is an antiferromagnet in 4 of 7, gave moments to 7 of 18 that have no magnetic order, and made weak magnets' moments several times too large. Its competing phases and elements may have used any of our builds. Put on one zero, their energies agreed within 0.13 meV per atom in nine of ten, but about one magnetic run in fifty ended in another state."}, "values": {"magnetic_order": "none", "kind_of_order_is_decided_in_this_method": true, "net_moment_μB_per_formula_unit": 0.0}, "structure": {"cell": {"a": 8.237, "c": 6.03}, "sites": [["Sc", "4d", "1/3", "2/3", 0], ["Sc", "6g", 0.2834, 0, 0.25], ["Zn", "2b", 0, 0, 0], ["Ga", "6g", 0.6247, 0, 0.25]], "relaxed_in": "r²SCAN", "starting_structure": "a guess, made by putting other elements into a known structure and scaling its cell"}, "ground_state": {"method": "r²SCAN", "program": "dft", "energy_above_hull_meV_per_atom": 32}, "notes_on_the_results": {"notes": ["No lower state came from starting with parallel or opposed spins."]}}